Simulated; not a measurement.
{"title": "Ordered monolayers of R–Si(OH)₃ (R = butyl) on hydroxylated monoclinic HfO₂(001), with 7.6 bridging OH per nm²", "method": "Plane-wave PAW DFT in VASP 6.6.1, at 0 K with no vibrations. rev-vdW-DF2 relaxed the structures, and r²SCAN+rVV10, optB88-vdW and BEEF-vdW are single points on those. The three vdW-DFs use VASP's recommended PAW datasets at 500 eV, and r²SCAN+rVV10 harder ones at 600 eV. The single points have real-space projectors, a dipole correction and on a metal a finer mesh of k-points than the relaxations. Smearing is Gaussian, of 0.15 eV on a metal and otherwise 0.03, and energies are extrapolated to none. At each density, rigid molecules with extended chains were packed from random starts, the learned potential PET-MAD-S with D3 relaxed and varied the best of those, and DFT relaxed the lowest few. The free molecule is the lowest of up to four conformers, with its chain extended.", "known_errors": "This kind of calculation missed our marks against measured monolayers, each of which was compared at its measured density, or else at the one with the lowest energy per molecule. For 33 layers the change of work function was off by 0.5 to 0.6 eV (69 to 87%, by the functional), mostly too negative, which is about as poor as guessing one value. Only 8 of those were measured from a clean face, and there rev-vdW-DF2 was off by 0.4 eV (56%). The tilts of 22 were off by 23° (109%), mostly too large. The thicknesses of 13 were off by 18%, and the densities of 18 by 19%, both mostly too small. The energies are unchecked. A second, harder search of 55 random layers found a packing over 0.1 eV lower for 3 of them, by up to 0.3 eV (16%). It moved their changes of work function, which depend strongly on the packing, by about 0.14 eV (12%) on average, and by up to 1.6 eV. Finer k-points moved 16 layers' energies by at most 0.02 eV (0.3% on average). The layer is a perfect crystal with at most three molecules in its cell, on a flat face. So small a cell can space the heads unevenly, which overstates a layer's crowding. A real layer has disordered chains, domains and pinholes, and may rebuild the face, as thiolates do on Cu, Ag and Au by binding adatoms. The search started from the stated form of the head, with acidic protons free to move, so another form may be lower. No barrier to forming the layer, or to its falling apart, was calculated. The energies leave out the entropy that a gas loses on binding, and any solvent, so they don't by themselves say which density forms. Its silanols aren't condensed with each other, as a real silane layer's partly are.", "face": {"name": "hydroxylated monoclinic HfO₂(001), with 7.6 bridging OH per nm²", "made": "The slab was cut from the bulk crystal, with 4 trilayers, of which the lowest is held. Water was split on it, at places that were sought with the learned potential PET-MAD and ranked in r²SCAN+rVV10. Its back has the same ending, which is held too. It keeps the lattice constants of r²SCAN+rVV10, and was relaxed again in each layer's own cell."}, "molecule": {"formula": "C₄H₁₂O₃Si", "smiles": "O[Si](O)(O)CCCC", "R": "butyl"}, "equation": "O–H* + R–Si(OH)₃ → O–Si(OH)₂R* + H₂O", "notation": "* marks what is on the face, and a negative energy is downhill from the clean face and the gas. A tilt is from the face's normal, and the thickness runs from the clean face's highest atom to each molecule's highest, both other than H, and is averaged over the cell's molecules. The change of work function is that of the vacuum level over the face, against that under the slab. It leaves out band bending.", "layers": [{"molecules_per_nm²": 3.79, "area_per_molecule_Å²": 26.4, "molecules_in_the_cell": 1, "k_points": "3×3", "energy_of_the_equation_per_molecule_eV": {"rev-vdW-DF2": -1.29, "r²SCAN+rVV10": -1.39, "optB88-vdW": -1.53, "BEEF-vdW": -0.82}, "energy_per_area_in_rev-vdW-DF2_eV_per_nm²": -4.9, "change_of_work_function_eV": {"rev-vdW-DF2": -0.62, "r²SCAN+rVV10": -0.62, "optB88-vdW": -0.62, "BEEF-vdW": -0.61}, "tilt_of_each_tail_degrees": [48], "thickness_Å": 5.4, "gauche_bonds_within_the_cell's_tails": 0, "each_molecule's_bonds_to_the_face_Å": ["Si–O 1.65, O–Hf 2.40"], "packings_relaxed_with_the_potential": 80, "DFT's_other_packings_above_it_eV_per_molecule": [0.05, 0.08]}], "structure_of_one_layer": {"molecules_per_nm²": 3.79, "cell_Å": [[5.089, 0.0, 0.0], [0.0, 5.184, 0.0], [0.0, 0.0, 42.0]], "atoms_Å": ["O 3.83 1.32 1.47 held", "H 3.29 1.96 1.00 held", "O 4.34 3.89 1.77 held", "O 1.19 0.79 2.10 held", "H 0.56 0.19 1.64 held", "Hf 2.99 4.97 2.69 held", "Hf 5.07 2.41 2.92 held", "O 1.73 3.44 3.22 held", "O 3.59 1.22 4.03 held", "O 4.04 3.89 4.31", "O 0.81 1.65 4.83", "Hf 2.46 2.78 5.20", "Hf 4.70 0.21 5.66", "O 1.31 4.27 5.94", "O 3.13 1.33 6.61", "O 3.62 3.85 6.89", "O 0.37 0.90 7.52", "Hf 2.07 4.96 7.84", "Hf 4.27 2.38 8.27", "O 0.88 3.48 8.60", "O 2.72 1.27 9.20", "O 3.19 3.96 9.49", "O 5.00 1.69 10.18", "Hf 1.62 2.80 10.50", "Hf 3.84 0.18 10.87", "O 0.48 4.31 11.25", "H 1.40 5.55 11.63", "O 2.11 1.09 11.71", "O 3.00 3.56 12.02", "Si 3.70 2.86 13.34", "O 4.41 1.36 12.87", "O 4.93 3.89 13.78", "C 2.65 2.61 14.85", "C 2.36 3.93 15.59", "C 1.36 3.76 16.74", "C 0.96 5.10 17.36", "H 4.56 0.68 13.58", "H 5.48 4.06 12.96", "H 1.70 2.13 14.54", "H 3.15 1.89 15.53", "H 3.31 4.35 15.99", "H 1.96 4.67 14.89", "H 1.80 3.10 17.51", "H 0.47 3.25 16.35", "H 0.23 4.97 18.18", "H 1.83 5.64 17.76", "H 0.49 5.75 16.60"]}, "run_times": ["rev-vdW-DF2 relaxation of a molecule in VASP, with the learned potential PET-MAD-S choosing the steps, 2 runs (20 atoms): 282 to 337 s each on 32 vCPUs (AMD EPYC).", "single points of a molecule in VASP, in rev-vdW-DF2, optB88-vdW, BEEF-vdW (20 atoms): 287 s on 32 vCPUs (AMD EPYC).", "single points of a molecule in VASP, in r²SCAN+rVV10 (20 atoms): 212 s on 32 vCPUs (Intel Xeon).", "rev-vdW-DF2 relaxation of a molecule in VASP, with the learned potential PET-MAD-S choosing the steps (3 atoms): 206 s on 8 vCPUs (AMD EPYC).", "single points of a molecule in VASP, in rev-vdW-DF2, optB88-vdW, BEEF-vdW (3 atoms): 410 s on 8 vCPUs (AMD EPYC).", "single points of a molecule in VASP, in r²SCAN+rVV10 (3 atoms): 295 s on 8 vCPUs (AMD EPYC).", "search over packings with the learned potential PET-MAD-S and D3 (47 atoms): 346 s on 16 vCPUs (AMD EPYC).", "rev-vdW-DF2 relaxation in VASP, with the learned potential PET-MAD-S choosing the steps, 5 runs (30 to 47 atoms): 240 to 476 s each on 16 vCPUs (AMD EPYC, Intel Xeon).", "single points in VASP, in rev-vdW-DF2, optB88-vdW, BEEF-vdW, 2 runs (30 to 47 atoms): 262 to 360 s each on 16 vCPUs (AMD EPYC, Intel Xeon).", "single points in VASP, in r²SCAN+rVV10, 2 runs (30 to 47 atoms): 226 to 323 s each on 32 vCPUs (AMD EPYC).", "single points in VASP, in rev-vdW-DF2, with spin (47 atoms): 300 s on 16 vCPUs (AMD EPYC)."]}